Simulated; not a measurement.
{"film": "amorphous In–Ga–Zn oxide (In:Ga:Zn = 1:2:1)", "defect": "an oxygen vacancy", "series": "Oxygen vacancies in amorphous In–Ga–Zn oxide (In:Ga:Zn = 1:2:1), from site to site", "method": "Plane-wave PAW DFT in our DFT code, at the one k-point (¼, ¼, ¼) and at the film's own fixed lattice. r²SCAN found the structures, with the middle of a smooth cutoff at 330 eV in the searches and then at 540 eV. HSE06, DD-PBE0 and HISS are single points at those structures, at 510 eV. DD-PBE0 has 1/ε∞ = 0.287 of exact exchange, by the film's calculated ε∞, and HISS is a double range-separated hybrid. An even number of electrons was relaxed without spin, and then tested for a lower magnetic state in r²SCAN, but in the hybrids only at saddles with a narrow gap. \"HSE06, relaxed\" is no single point, but has each structure converged again in HSE06. At each charge DFT relaxed starting structures about the site, and for a full shell that stayed there a learned potential proposed more. The lowest form at the site was taken, which needn't be the lowest in the cell. Where hops were searched, it then settled, step by step, into any lower minimum that it reaches with its electrons kept, either over less than 0.2 eV or, if that minimum is no hop away, by a way no higher than its lowest hop. Values are for the settled form unless they say otherwise. A vacancy lies at that O site of the perfect film which is left over when all O are matched to those by the least movement, so it can move while trapped electrons stay on some of the same metals. An ionised one often settles at another site, and its main level then includes that move. Annealing, which wasn't done, would let an ionised one find lower sites and the glass close up further about it, and so raise its levels. A hop moves an O or H by over 1.5 Å to another site, or changes what an H is bonded to. It keeps any trapped electrons at every minimum and saddle on its way, and in r²SCAN has a barrier back of at least 0.15 eV. Its barrier is r²SCAN's highest saddle over the start, with no zero-point energy or correction for images. Where it has several, those within 0.1 eV of that one were tested too, and some lower ones, as where its prefactor is large. Its rate adds the waiting time over any of them that lengthens the wait by a quarter or more in some method. An untested one may still be the slowest. A rate is along that one way, and counts no time in any minimum but the start. A hop's end may fall further. A single hop may be undone, so these aren't the activation energies of diffusion. Climbing-image nudged elastic bands (NEBs) ran towards the likeliest neighbouring minima. A saddle was sought at each hump, and any that converged was relaxed down both sides, until saddles, or NEBs with no hump, joined the two ends, or a few rounds had run. The lowest hops found are given, with each sort of end in turn. Rates are from harmonic transition-state theory with quantum modes and no thermal expansion, times Skodje and Truhlar's tunnelling factor for a parabolic barrier. A prefactor is one saddle's rate divided by exp(−barrier/kT), so it includes the zero-point energy, which the barrier leaves out. Every method's rate has r²SCAN's prefactor, in which any other mode within 15 cm⁻¹ of zero counts as 15. The modes are the whole cell's, at the lower cutoff. Structures and charges are r²SCAN's. In, Ga and Zn count as bonded to O within 2.65, 2.35 and 2.5 Å, and to H within 2.45, 2.2 and 2.25. A bond to O is broken or made if it passes that by 0.15 Å on both sides. Coordinates are in Å from the O, the vacant site, the H or the middle of two H.", "film's_making": "The film is modelled by 8 cubic, periodic and stoichiometric cells of 171 atoms, with no surface and no hydrogen of their own. A learned potential cooled each from a melt, at 10 K/ps from 1,900 to 700 K, at no pressure. r²SCAN relaxed the cells to zero pressure, though a cube keeps a shear stress of about 1 GPa, and aged them: it put a vacancy (neutral, and +2) or a proton at each O, or a hydride beside each metal atom, relaxed, undid that and relaxed again, and kept any form that was over 0.04 eV lower with no O–O or metal–metal bond. A wider search can still find lower ones. A sputtered or ALD film isn't made so, and its structure may differ.", "known_errors": "At 34 sites r²SCAN's search was repeated with twice the effort and another seed. Of their 50 lowest barriers, 37 stayed within 0.05 eV. The rest moved by a median of 24%, and three several-fold, mostly as the defect began in another form. At the full cutoff and with opposite finite differences, 12 hops' r²SCAN prefactors moved by 0.08 of a decade (root mean square; 20%), but the harmonic approximation itself wasn't tested. Converged again in cells eight times as large, in r²SCAN at the lower cutoff, 61 barriers moved by 0.10 eV (root mean square; 12% of their mean), and most where the defect rearranges the film widely. Nine more had saddles whose filled level lay over r²SCAN's conduction edge or within 0.3 eV of it, and at least four of those ionised. Even with their electrons kept at the defect, the nine fell by 25% on average (17% in HSE06 at those structures), and two by over 75%. At the same structures, 31 r²SCAN barriers differed in VASP by 0.05 eV (root mean square; 6%). Against the RPA at the same structures, 36 barriers of defects with H were on average 12% lower in r²SCAN, and 7 to 8% in HSE06 and DD-PBE0, while HISS's scattered by 12%. For 24 of bare vacancies, the root mean square difference was 5% in HSE06 and DD-PBE0, 10% in r²SCAN and 14% in HISS. ", "lab_check": "We found no measured barrier or rate that is known to be this defect's, so these values are unchecked. Models of films' anneals and transistors' drift that were built on like calculations have missed their tests against measurements.", "cell": {"atoms": "In18 Ga36 Zn18 O99", "side_Å": 13.02, "film's_density_g/cm³": 5.66}, "site": "cell 6, site 119 (InGa2), an O that was chosen at random, apart from its cell's others", "charges": [{"charge": "+2", "start": {"vacant_O_site_in_the_perfect_film,_which_isn't_the_chosen_one": {"its_metals_(and_how_many_O_each_has)": "Ga at 1.88 Å (4 O), Zn at 1.98 Å (4 O), Zn at 2.04 Å (4 O), In at 2.48 Å (6 O)", "Bader_charge_e": -1.3, "electron's_potential_energy_over_the_mean_at_O_eV": 0.03}}, "search": "20 relaxations at neighbouring places, 59 NEBs and 73 saddles", "hops": [{"hop": "the vacancy moves", "saddles_on_the_way": 1, "film's_change": {"furthest_move": "O by 1.85 Å", "move_over_0.5_Å": "6 O and 1 Zn", "bonds_broken": "1 In–O and 2 Zn–O", "bonds_made": "1 In–O and 2 Zn–O"}, "saddle": {"its_unstable_mode_moves_most": "O", "moving_O's_metals": "Ga at 1.78 Å (4 O), In at 2.00 Å (5 O)", "atoms_within_3.5_Å_of_the_moving_O_xyz": "O 0.00 0.00 0.00; Ga -0.72 1.59 -0.35; In 1.64 -1.08 -0.36; O -1.73 1.05 -1.90; O -1.92 1.92 0.95; Ga -1.88 -0.83 -2.04; O 0.53 -2.70 0.99; Zn -0.72 -0.97 2.69; O -2.23 -1.13 1.65; O 2.48 0.42 -1.76; O 0.46 3.02 -0.40; O -1.47 -2.44 -1.28; Ga -3.06 0.47 1.31; O 2.82 -1.30 1.33; O -0.42 -0.94 -3.28; In 0.83 0.88 -3.25", "imaginary_wavenumber_cm⁻¹": 107}, "end": {"metals_about_the_emptied_site": "In2Ga"}, "end_over_the_start_eV": {"r²SCAN": 0.11, "HSE06": 0.2, "DD-PBE0": 0.23, "HISS": 0.27, "HSE06, relaxed": 0.18}, "barrier_eV": {"r²SCAN": 0.56, "HSE06": 0.67, "DD-PBE0": 0.7, "HISS": 0.76, "HSE06, relaxed": 0.67}, "barrier's_range_across_methods": {"eV": 0.2, "percent_of_their_mean": 30}, "zero-point_change_eV": -0.05, "rates": {"100 °C": {"prefactor_THz": 32.0, "log10_of_the_rate_per_second": {"r²SCAN": 6.0, "HSE06": 4.5, "DD-PBE0": 4.1, "HISS": 3.3, "HSE06, relaxed": 4.5}, "range_in_decades": 2.7}, "250 °C": {"prefactor_THz": 28.0, "log10_of_the_rate_per_second": {"r²SCAN": 8.1, "HSE06": 7.0, "DD-PBE0": 6.7, "HISS": 6.1, "HSE06, relaxed": 7.0}, "range_in_decades": 1.9}, "400 °C": {"prefactor_THz": 27.0, "log10_of_the_rate_per_second": {"r²SCAN": 9.2, "HSE06": 8.4, "DD-PBE0": 8.2, "HISS": 7.8, "HSE06, relaxed": 8.4}, "range_in_decades": 1.5}}}, {"hop": "the vacancy moves", "saddles_on_the_way": 3, "at_the_highest": "a rearrangement on the way", "film's_change": {"furthest_move": "O by 2.02 Å", "move_over_0.5_Å": "3 O, 2 Zn and 1 Ga", "bonds_broken": "1 In–O and 1 Ga–O", "bonds_made": "1 In–O, 1 Ga–O and 2 Zn–O"}, "saddle": {"its_unstable_mode_moves_most": "O", "moving_O's_metals": "Ga at 1.78 Å (4 O), Zn at 1.90 Å (4 O)", "atoms_within_3.5_Å_of_the_moving_O_xyz": "O 0.00 0.00 0.00; Ga -0.10 0.11 -1.78; Zn -0.15 -1.53 1.13; O 0.93 1.70 -1.89; Zn 2.27 1.59 -0.51; O -2.56 0.02 1.41; O -1.65 -2.49 0.26; O 0.87 -1.17 -2.68; In -2.19 2.10 1.06; Ga -3.03 -1.33 0.18; O 1.83 2.57 1.09; O -1.47 -0.26 -3.12", "imaginary_wavenumber_cm⁻¹": 78}, "end": {"metals_about_the_emptied_site": "InGa2"}, "end_over_the_start_eV": {"r²SCAN": 0.31, "HSE06": 0.3, "DD-PBE0": 0.34, "HISS": 0.47, "HSE06, relaxed": 0.28}, "barrier_eV": {"r²SCAN": 0.56, "HSE06": 0.57, "DD-PBE0": 0.62, "HISS": 0.74, "HSE06, relaxed": 0.56}, "barrier's_range_across_methods": {"eV": 0.18, "percent_of_their_mean": 30}, "zero-point_change_eV": -0.06, "other_saddles_that_slow_it": [{"over_r²SCAN's_highest_eV": {"r²SCAN": -0.1, "HSE06": -0.07, "DD-PBE0": -0.07, "HISS": -0.05}, "imaginary_wavenumber_cm⁻¹": 73, "zero-point_change_eV": -0.06, "prefactor_THz": {"100 °C": 10.0, "250 °C": 7.8, "400 °C": 6.9}}], "rates": {"100 °C": {"prefactor_THz": 42.0, "log10_of_the_rate_per_second": {"r²SCAN": 6.0, "HSE06": 5.7, "DD-PBE0": 5.1, "HISS": 3.4, "HSE06, relaxed": 5.9}, "range_in_decades": 2.6}, "250 °C": {"prefactor_THz": 33.0, "log10_of_the_rate_per_second": {"r²SCAN": 8.0, "HSE06": 7.7, "DD-PBE0": 7.3, "HISS": 6.0, "HSE06, relaxed": 7.9}, "range_in_decades": 2.0}, "400 °C": {"prefactor_THz": 30.0, "log10_of_the_rate_per_second": {"r²SCAN": 9.0, "HSE06": 8.8, "DD-PBE0": 8.5, "HISS": 7.5, "HSE06, relaxed": 9.0}, "range_in_decades": 1.6}}, "notes": ["Its rates count the other saddle given too, while the barrier and the prefactor beside them are those of r²SCAN's highest alone. A height over it is from single points at both saddles, as the search left them, with spin tested only at a narrow gap. Relaxed HSE06 takes HSE06's."]}, {"hop": "the vacancy moves", "saddles_on_the_way": 2, "at_the_highest": "a rearrangement on the way", "film's_change": {"furthest_move": "O by 2.20 Å", "move_over_0.5_Å": "5 O, 2 Zn and 2 Ga", "bonds_broken": "2 In–O, 3 Ga–O and 1 Zn–O", "bonds_made": "1 In–O, 2 Ga–O and 3 Zn–O"}, "saddle": {"its_unstable_mode_moves_most": "O", "moving_O's_metals": "Ga at 1.88 Å (5 O), In at 1.99 Å (4 O)", "atoms_within_3.5_Å_of_the_moving_O_xyz": "O 0.00 0.00 0.00; Ga 0.14 -1.65 0.89; In -0.23 -0.09 -1.98; O -1.49 -2.18 -0.06; Zn -2.46 -0.69 0.75; O 2.07 -1.32 1.38; O -0.51 -1.12 2.59; Ga 2.85 0.29 0.89; O 2.00 1.25 2.18; O 3.08 0.93 -0.75; O -1.81 1.01 -2.79", "imaginary_wavenumber_cm⁻¹": 115}, "end": {"metals_about_the_emptied_site": "InGa2"}, "end_over_the_start_eV": {"r²SCAN": -0.26, "HSE06": -0.23, "DD-PBE0": -0.17, "HISS": 0.02, "HSE06, relaxed": -0.23}, "barrier_eV": {"r²SCAN": 0.76, "HSE06": 0.83, "DD-PBE0": 0.88, "HISS": 1.09, "HSE06, relaxed": 0.84}, "barrier's_range_across_methods": {"eV": 0.33, "percent_of_their_mean": 37}, "zero-point_change_eV": -0.06, "other_saddles_that_slow_it": [{"over_r²SCAN's_highest_eV": {"r²SCAN": -0.06, "HSE06": -0.05, "DD-PBE0": -0.03, "HISS": -0.01}, "imaginary_wavenumber_cm⁻¹": 116, "zero-point_change_eV": -0.07, "prefactor_THz": {"100 °C": 14.0, "250 °C": 9.8, "400 °C": 8.4}}], "rates": {"100 °C": {"prefactor_THz": 4.2, "log10_of_the_rate_per_second": {"r²SCAN": 2.3, "HSE06": 1.4, "DD-PBE0": 0.7, "HISS": -2.2, "HSE06, relaxed": 1.3}, "range_in_decades": 4.5}, "250 °C": {"prefactor_THz": 3.0, "log10_of_the_rate_per_second": {"r²SCAN": 5.1, "HSE06": 4.4, "DD-PBE0": 3.9, "HISS": 1.9, "HSE06, relaxed": 4.3}, "range_in_decades": 3.2}, "400 °C": {"prefactor_THz": 2.6, "log10_of_the_rate_per_second": {"r²SCAN": 6.7, "HSE06": 6.1, "DD-PBE0": 5.7, "HISS": 4.2, "HSE06, relaxed": 6.1}, "range_in_decades": 2.5}}, "notes": ["Its rates count the other saddle given too, while the barrier and the prefactor beside them are those of r²SCAN's highest alone. A height over it is from single points at both saddles, as the search left them, with spin tested only at a narrow gap. Relaxed HSE06 takes HSE06's."]}]}, {"charge": "0", "start": {"vacant_O_site_in_the_perfect_film": {"its_metals_(and_how_many_O_each_has)": "Ga at 1.81 Å (4 O), Ga at 1.88 Å (4 O), In at 2.30 Å (6 O)", "Bader_charge_e": -1.32, "electron's_potential_energy_over_the_mean_at_O_eV": -0.04}, "trapped_electrons": {"of_the_highest_filled_level": "Ga with 3 O has 20% (and gains 0.69 e), Ga with 3 O has 15% (and gains 0.52 e)", "closest_of_those_metals": "Ga–Ga at 2.48 Å, against 3.07 in the perfect film"}}, "search": "12 relaxations at neighbouring places, 18 NEBs and 19 saddles", "ionising": "It can give electrons to the conduction band. In r²SCAN the lowest such way found has its top 0.85 eV over the start. That is only an upper bound, and has no rate, since the band lies well over its true edge at this k-point. That way is lower than any hop that was found at this charge, so in r²SCAN it would probably ionise first.", "hops": [{"hop": "the vacancy moves", "saddles_on_the_way": 1, "film's_change": {"furthest_move": "O by 2.71 Å", "move_over_0.5_Å": "2 O, 1 Zn and 1 In", "bonds_broken": "2 In–O and 2 Zn–O", "bonds_made": "2 Ga–O and 2 Zn–O"}, "saddle": {"its_unstable_mode_moves_most": "O", "moving_O's_metals": "Ga at 2.01 Å (4 O), In at 2.11 Å (5 O), In at 2.12 Å (6 O)", "atoms_within_3.5_Å_of_the_moving_O_xyz": "O 0.00 0.00 0.00; Ga -0.35 -1.94 0.36; In -0.07 1.76 -1.16; In -0.33 0.88 1.90; Ga 2.03 -1.26 -0.69; O -0.60 -1.33 2.15; O 1.09 2.51 0.58; O -1.59 0.77 -2.27; O -2.00 -2.05 -0.43; Zn -2.77 -0.38 -1.02; O 3.01 0.35 -0.91", "imaginary_wavenumber_cm⁻¹": 212}, "end": {"trapped_electrons": {"of_the_highest_filled_level": "In with 4 O has 18% (and gains 0.63 e), In with 5 O has 14% (and gains 0.46 e)", "closest_of_those_metals": "In–In at 2.75 Å, against 3.16 in the perfect film"}, "metals_about_the_emptied_site": "In2Zn2"}, "end_over_the_start_eV": {"r²SCAN": -0.12, "HSE06": -0.17, "DD-PBE0": -0.12, "HISS": 0.02, "HSE06, relaxed": -0.15}, "barrier_eV": {"r²SCAN": 1.2, "HSE06": 1.49, "DD-PBE0": 1.69, "HISS": 2.11, "HSE06, relaxed": 1.51}, "barrier's_range_across_methods": {"eV": 0.91, "percent_of_their_mean": 57}, "zero-point_change_eV": -0.1, "rates": {"100 °C": {"prefactor_THz": 400.0, "log10_of_the_rate_per_second": {"DD-PBE0": -8.2, "HISS": -13.9, "HSE06, relaxed": -5.8}, "range_in_decades": 8.1}, "250 °C": {"prefactor_THz": 260.0, "log10_of_the_rate_per_second": {"DD-PBE0": -1.9, "HISS": -5.9, "HSE06, relaxed": -0.1}, "range_in_decades": 5.8}, "400 °C": {"prefactor_THz": 220.0, "log10_of_the_rate_per_second": {"DD-PBE0": 1.7, "HISS": -1.5, "HSE06, relaxed": 3.0}, "range_in_decades": 4.5}}, "notes": ["At the saddle, in r²SCAN and HSE06, the highest filled level lies over the conduction edge or within 0.3 eV of it, so in a larger cell the band may take its electrons."]}]}], "note_on_the_runs": "A run of rough relaxations has up to four, with the time of all and the steps of the longest.", "run_times": ["rough r²SCAN relaxations of a search, in our DFT code, 9 runs (170 atoms): 246 to 586 s each on 8 vCPUs (AMD EPYC, Intel Xeon).", "rough r²SCAN bands, with their saddles and descents, in our DFT code, 77 runs (170 atoms): 205 to 1,922 s each on 8 vCPUs (AMD EPYC, Intel Xeon).", "r²SCAN saddle search and single point, in our DFT code, 5 runs (170 atoms): 314 to 1,037 s each on 8 vCPUs (AMD EPYC).", "single points in HSE06, DD-PBE0, HISS, with the search for lower states, in our DFT code, 8 runs (170 atoms): 38 to 112 s each on one H200.", "HSE06 saddle search and single point, in our DFT code, 4 runs (170 atoms): 33 to 35 s each on one H200.", "r²SCAN relaxation and single point, in our DFT code, 4 runs (170 atoms): 239 to 316 s each on 8 vCPUs (AMD EPYC, Intel Xeon).", "HSE06 relaxation and single point, in our DFT code, 4 runs (170 atoms): 21 to 29 s each on one H200.", "the whole cell's rough r²SCAN force constants, by finite differences, in our DFT code, 6 runs (170 atoms): 177 to 197 s each on one H200.", "the whole cell's rough r²SCAN force constants, by finite differences, in our DFT code, 2 runs (170 atoms): 184 to 249 s each on one H100.", "single points in r²SCAN, HSE06, DD-PBE0, HISS, with the search for lower states, in our DFT code, 4 runs (170 atoms): 44 to 72 s each on one H100."]}